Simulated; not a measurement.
{"material": "Pm-3n V₃Sn(100) on R-3c Al₂O₃(01-12)", "family": "metals on semiconductors and insulators", "design": {"substrate": "Al2O3", "film": "V3Sn", "fit": 1}, "method": "One abrupt interface between two stoichiometric slabs in vacuum, at 0 K, with the film strained to the substrate. Indices are on the axes of each space group's standard setting. Each crystal was relaxed beforehand in r²SCAN+rVV10 in VASP. The learned potential PET-MAD ranked its faces and endings, and with D3 chose the arrangement, and but for magnetic metals and some other magnets set the film's thinning and inner displacements and each slab's far face, which DFT holds as they are. r²SCAN+rVV10 in our DFT code (PAW, 480 eV, dipole correction) relaxed up to 6 Å on each side of the interface, and the same atoms of each slab alone, for up to three pairs of endings. The values are those of the pair with the highest work of separation less the cost of its two cuts, which is the potential's less what the bare slabs gain in DFT. Band edges are those of the unstrained bulk crystals in HSE06, plus any spin–orbit shift from r²SCAN in VASP, lined up by the atoms' potentials in each slab's middle, and followed to the interface along any field there.", "check_against_measurements": {"summary": "The barriers were compared with published measurements on 249 pairs, whatever face was measured and with a pair's two barriers related by its measured gap, and were 0.45 eV off for electrons and 0.53 for holes (root mean square), with the largest misses on wide gaps. Their differences between two substrates under one metal beat predicting none, though for electrons only narrowly without the gaps of over 5 eV, but those between two metals on one substrate didn't: they were 0.44 eV off against 0.38, though 70% of those measured at 0.2 eV or more had the right sign. The works were compared with those of 62 pairs, mostly from liquid drops on ceramics or glass and then raised by 28% (the median by which the solid metals' calculated surface energies exceed their liquids' measured surface tensions), and were 0.76 J/m² too high on average, most of all on nitrides, SiC and diamond, and their differences were worse than predicting none (1.04 against 0.54 J/m²). The dipole is unchecked. Where two metals' barriers were calculated to differ by 0.65 eV or more, the measured difference was typically a third of that, so a ranking of metals is the calculation's, and may not hold in real contacts. The 25 electron barriers that were calculated at 0.6 eV or less, with 1.5 eV or more for holes, were 0.5 eV too low on average. About a fifth of the library was added after this comparison: most of its magnets, ordered alloys and semimetals, every crystal of over 24 atoms, and those with Pr, Nd or a noble gas. Eleven electron barriers with those metals, seven of them Cr's, were then 0.77 eV off, or 0.43 without Cr on BN, which was 2.2 eV too low. Three more were stopped unfinished.", "properties": {"electron barrier": {"bar": "missed, with an error in a change of substrate of 0.63 eV, against a bar of 0.40 and 1.31 for predicting no change", "least_change_taken_as_resolved": "0.65 eV"}, "hole barrier": {"bar": "missed, with an error in a change of substrate of 0.80 eV, against a bar of 0.40 and 1.71 for predicting no change", "least_change_taken_as_resolved": "0.8 eV"}}, "failed": {"a barrier's change between two metals on one substrate": "an error of 0.44 eV, against a bar of 0.40 and 0.38 for predicting no change", "work of separation": "an error in a change of 1.04 J/m², against a bar of 0.45 and 0.54 for predicting no change"}}, "known_limit": "Against measurements of liquid metals on crystals with a gap, this method's works of separation did worse than predicting no change. They are those of ideal, clean faces, and can be many times the measured ones, above all on diamond, SiC and nitrides. Our DFT code often warns that a k-mesh, which is shifted off Γ, lacks the crystal's symmetry. For 107 bulk crystals with that warning, the HSE06 gaps were within 0.1 eV of VASP's. Its effect on the slabs is untested.", "warnings": ["Nothing tests how far the two crystals would react in time, or whether this interface could be grown. Other faces, endings or oxygen contents can give very different values."], "substrate": {"formula": "Al2O3", "space_group": "R-3c", "lattice_lengths_A": [4.749, 4.749, 12.952], "face": "(01-12)", "cells_in_the_ending": 1, "outer_planes_before_relaxing": "O₂, Al₂ at 0.4 Å, O₂ at 1.1 Å, Al₂ at 1.8 Å", "on_the_relaxed_bare_face": "each element's outermost atom lies at a depth of 0.0 Å for O and 0.4 Å for Al", "hse06_gap_eV": 8.2, "r2scan_rvv10_gap_without_spin_orbit_coupling_eV": 7.18, "spin_orbit_coupling_included": false, "bare_ionisation_energy_eV": 8.26, "bare_electron_affinity_eV": 0.06}, "film": {"formula": "V3Sn", "space_group": "Pm-3n", "lattice_lengths_A": [4.928, 4.928, 4.928], "face": "(100)", "cells_in_the_ending": 1, "outer_planes_before_relaxing": "V, V₂Sn at 1.2 Å, V at 2.5 Å", "on_the_relaxed_bare_face": "each element's outermost atom lies at a depth of 0.0 Å for V and 0.8 Å for Sn", "note": "The lattice lengths are the unstrained crystal's, and the bare levels the strained film's.", "bare_work_function_eV": 3.84}, "fit": "1 cell of V₃Sn(100) on 1 of Al₂O₃(01-12), with [001] along [2-1-10], in 24.3 Å² and 70 atoms; the film is strained by +3.8% and −3.6% in the plane and +0.4% along its normal", "values": {"electron_barrier_eV": 2.99, "hole_barrier_eV": 5.21, "work_of_separation_J_per_m2": 2.14, "shortest_distance_across_A": 2.05, "interface_dipole_eV": 0.79}, "standard_errors": {}, "definitions": {"electron_barrier_eV": "The substrate's conduction edge less the Fermi level.", "hole_barrier_eV": "The Fermi level less the substrate's valence edge.", "work_of_separation_J_per_m2": "The energy to part the interface into two relaxed slabs, with the film still strained.", "shortest_distance_across_A": "The shortest distance between an atom of the substrate and one of the film.", "interface_dipole_eV": "How far joining raises the film's levels against the substrate's, from where a common vacuum level puts them."}, "search": ["the learned potential PET-MAD, with D3's dispersion, relaxed 32 placings of 2 pairs of endings, and has a work of separation of 2.29 J/m² for this one", "Al₂O₃ ends, before relaxing and in one cell of its face, in O₂, Al₂ at 0.4 Å, O₂ at 1.1 Å, Al₂ at 1.8 Å", "V₃Sn ends, before relaxing and in one cell of its face, in V, V₂Sn at 1.2 Å, V at 2.5 Å"], "other_endings": ["in the same DFT with V₃Sn ending in V₂Sn, V at 1.2 Å, V₂Sn at 2.5 Å, which ranks 0.95 J/m² behind: electron barrier 3.42 eV, hole barrier 4.78 eV, dipole +0.77 eV and work of separation 1.27 J/m², with a bare work function of 4.25 eV for V₃Sn and V–O nearest across (its joined cell's furthest atom, of O, moved 0.35 Å)"], "bonding": "shortest distance across 2.05 Å (V–O, the film's atom first); contacts within 1.17 times their covalent radii and 0.7 Å of both atoms' shortest: V–O 16.5 per nm² at 2.05–2.45 Å, V–Al 8.2 per nm² at 2.63–2.93 Å, Sn–Al 4.1 per nm² at 2.89 Å", "structure": {"cell_A": [[4.749, 0.0, 0.0], [0.0, 5.115, 0.0], [0.0, 0.0, 43.2]], "symbols": "O O Al Al O O Al Al O O O O Al Al O O Al Al O O O O Al Al O O Al Al O O O O Al Al O O Al Al O O O O Al Al O O Al Al O O V V Sn V V V Sn V V V Sn V V V Sn V V V Sn V", "substrate_atoms": 50, "positions_from_the_learned_potential_A": [[3.14, 1.02, 7.36], [3.98, 3.57, 7.36], [4.61, 0.12, 7.77], [2.51, 2.68, 7.77], [1.44, 4.15, 8.27], [0.93, 1.6, 8.27], [2.36, 0.47, 9.05], [0.02, 3.03, 9.05], [4.01, 4.85, 9.5], [3.11, 2.29, 9.5], [0.74, 3.12, 10.78], [1.64, 0.56, 10.78], [2.38, 2.35, 11.16], [4.75, 4.91, 11.16], [3.83, 1.23, 11.87], [3.29, 3.79, 11.87], [0.0, 2.68, 12.58], [2.37, 0.12, 12.58], [1.65, 1.91, 12.93], [0.73, 4.47, 12.93], [3.1, 0.21, 14.28], [4.02, 2.76, 14.28], [4.75, 4.55, 14.63], [2.37, 2.0, 14.63], [1.45, 3.44, 15.34], [0.92, 0.88, 15.34], [2.37, 4.88, 16.05], [0.0, 2.32, 16.05], [4.02, 4.11, 16.4], [3.1, 1.56, 16.4], [0.73, 2.41, 17.75], [1.65, 4.97, 17.75], [2.37, 1.64, 18.1], [4.75, 4.2, 18.1], [3.83, 0.52, 18.83], [3.29, 3.08, 18.81], [0.0, 1.98, 19.51], [2.37, 4.52, 19.51], [1.65, 1.21, 19.89], [0.73, 3.76, 19.9], [3.08, 4.59, 21.21], [4.04, 2.07, 21.21], [4.71, 3.82, 21.59], [2.4, 1.31, 21.55], [1.46, 2.7, 22.41], [0.88, 0.13, 22.33], [2.36, 4.28, 22.99], [0.0, 1.6, 23.11], [3.9, 3.31, 23.41], [3.1, 0.83, 23.25], [4.42, 1.01, 35.4], [4.41, 3.45, 35.4], [2.04, 4.78, 35.84], [2.04, 2.23, 34.52], [0.82, 4.78, 33.23], [3.27, 4.78, 33.23], [4.42, 2.22, 33.07], [2.04, 2.23, 31.85], [4.41, 0.99, 30.69], [4.4, 3.47, 30.69], [2.03, 4.78, 30.69], [2.03, 2.21, 29.54], [0.81, 4.84, 28.26], [3.26, 4.85, 28.26], [4.41, 2.3, 28.24], [2.04, 2.05, 26.91], [4.47, 0.95, 25.91], [4.39, 3.19, 25.5], [2.02, 4.63, 25.8], [2.31, 2.18, 24.58]], "relaxed_positions_A": [[3.14, 1.02, 7.36], [3.98, 3.57, 7.36], [4.61, 0.12, 7.77], [2.51, 2.68, 7.77], [1.44, 4.15, 8.27], [0.93, 1.6, 8.27], [2.36, 0.47, 9.05], [0.02, 3.03, 9.05], [4.01, 4.85, 9.5], [3.11, 2.29, 9.5], [0.74, 3.12, 10.78], [1.64, 0.56, 10.78], [2.38, 2.35, 11.16], [4.75, 4.91, 11.16], [3.83, 1.23, 11.87], [3.29, 3.79, 11.87], [0.0, 2.68, 12.58], [2.37, 0.12, 12.58], [1.65, 1.91, 12.93], [0.73, 4.47, 12.93], [3.1, 0.21, 14.28], [4.02, 2.76, 14.28], [4.75, 4.55, 14.63], [2.37, 2.0, 14.63], [1.45, 3.44, 15.34], [0.92, 0.88, 15.34], [2.37, 4.88, 16.05], [0.0, 2.32, 16.05], [4.02, 4.11, 16.4], [3.1, 1.56, 16.4], [0.73, 2.41, 17.75], [1.65, 4.97, 17.75], [2.37, 1.64, 18.1], [4.75, 4.2, 18.1], [3.83, 0.53, 18.82], [3.29, 3.09, 18.8], [-0.0, 1.97, 19.52], [2.37, 4.52, 19.52], [1.65, 1.21, 19.88], [0.73, 3.75, 19.9], [3.08, 4.59, 21.22], [4.03, 2.07, 21.2], [4.71, 3.8, 21.6], [2.4, 1.31, 21.55], [1.44, 2.7, 22.4], [0.87, 0.13, 22.33], [2.36, 4.28, 22.99], [0.01, 1.58, 23.16], [3.89, 3.31, 23.42], [3.08, 0.84, 23.25], [4.44, 1.04, 35.5], [4.44, 3.48, 35.5], [2.07, 4.82, 35.94], [2.06, 2.26, 34.62], [0.84, 4.82, 33.33], [3.29, 4.81, 33.33], [4.44, 2.26, 33.17], [2.06, 2.26, 31.95], [4.43, 1.02, 30.79], [4.43, 3.5, 30.79], [2.05, 4.82, 30.79], [2.1, 2.21, 29.63], [0.88, 4.92, 28.33], [3.3, 4.92, 28.35], [4.46, 2.38, 28.31], [2.08, 2.05, 26.96], [4.55, 1.0, 26.02], [4.46, 3.23, 25.53], [2.11, 4.66, 25.85], [2.4, 2.21, 24.61]], "largest_force_eV_per_A": 0.058}, "run_times": ["structure search with the learned potential PET-MAD and D3 (70 atoms): 226 s on 16 vCPUs (AMD EPYC).", "r²SCAN+rVV10 potentials and edges of a bulk crystal in our DFT code (10 atoms): 8 s on 16 vCPUs (AMD EPYC).", "HSE06 band edges of a bulk crystal in our DFT code (10 atoms): 20 s on 16 vCPUs (Intel Xeon).", "r²SCAN+rVV10 relaxation of a slab in our DFT code, 5 runs (20 to 70 atoms): 47 to 337 s each on 16 vCPUs (AMD EPYC, Intel Xeon).", "r²SCAN+rVV10 single point of a slab in our DFT code, 5 runs (20 to 70 atoms): 30 to 205 s each on 16 vCPUs (Intel Xeon)."]}